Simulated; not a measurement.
{"material": "F-43m BP(110) on Cmcm SnSe(010)", "family": "junctions of semiconductors and insulators", "design": {"substrate": "SnSe Cmcm", "film": "BP", "fit": 1}, "method": "One abrupt interface between two stoichiometric slabs in vacuum, at 0 K, with the film strained to the substrate. Indices are on the axes of each space group's standard setting. Each crystal was relaxed beforehand in r²SCAN+rVV10 in VASP. The learned potential PET-MAD ranked its faces and endings, and with D3 chose the arrangement, and but for magnetic metals and some other magnets set the film's thinning and inner displacements and each slab's far face, which DFT holds as they are. r²SCAN+rVV10 in our DFT code (PAW, 480 eV, dipole correction) relaxed up to 6 Å on each side of the interface, and the same atoms of each slab alone, for up to three pairs of endings. The values are those of the pair with the highest work of separation less the cost of its two cuts, which is the potential's less what the bare slabs gain in DFT. Band edges are those of the unstrained bulk crystals in HSE06, plus any spin–orbit shift from r²SCAN in VASP, lined up by the atoms' potentials in each slab's middle, and followed to the interface along any field there.", "check_against_measurements": {"summary": "The valence offsets were compared with published measurements on 103 pairs, whatever face was measured, and the conduction offsets on 40, many of them derived from measured gaps. They were 0.91 and 0.93 eV off (root mean square). Half of the valence offsets were within 0.38 eV, but 19 missed by over 1 eV, and the worst by 3.9 eV. Sorted afterwards, those with a face that is said to be made neutral by a partly filled plane, or with a warning of a field, did no better than predicting no change, and those with a gap of over 6 eV were about 1.2 eV off. The work and the dipole are unchecked. About a fifth of the library was added after this comparison: most of its magnets, ordered alloys and semimetals, every crystal of over 24 atoms, and those with Pr, Nd or a noble gas.", "properties": {"valence offset": {"bar": "missed, with a mean error in a change of 0.92 eV, against a bar of 0.35 and 1.76 for predicting no change", "least_change_taken_as_resolved": "0.95 eV"}, "conduction offset": {"bar": "missed, with a mean error in a change of 0.70 eV, against a bar of 0.35 and 1.42 for predicting no change", "least_change_taken_as_resolved": "0.95 eV"}}}, "known_limit": "Our DFT code often warns that a k-mesh, which is shifted off Γ, lacks the crystal's symmetry. For 107 bulk crystals with that warning, the HSE06 gaps were within 0.1 eV of VASP's. Its effect on the slabs is untested.", "warnings": ["Nothing tests how far the two crystals would react in time, or whether this interface could be grown. Other faces, endings or oxygen contents can give very different values."], "caution": "Some of these results are doubtful; see the notes after them.", "substrate": {"formula": "SnSe", "space_group": "Cmcm", "lattice_lengths_A": [4.255, 11.738, 4.228], "face": "(010)", "cells_in_the_ending": 1, "outer_planes_before_relaxing": "SnSe, SnSe at 2.8 Å", "on_the_relaxed_bare_face": "each element's outermost atom lies at a depth of 0.0 Å for Sn and 0.2 Å for Se", "hse06_gap_eV": 0.49, "r2scan_rvv10_gap_without_spin_orbit_coupling_eV": 0.32, "spin_orbit_coupling_included": true, "bare_ionisation_energy_eV": 4.44, "bare_electron_affinity_eV": 3.95}, "film": {"formula": "BP", "space_group": "F-43m", "lattice_lengths_A": [4.527, 4.527, 4.527], "face": "(110)", "cells_in_the_ending": 1, "outer_planes_before_relaxing": "BP, BP at 1.6 Å", "on_the_relaxed_bare_face": "each element's outermost atom lies at a depth of 0.0 Å for P and 0.5 Å for B", "note": "The lattice lengths are the unstrained crystal's, and the bare levels the strained film's.", "hse06_gap_eV": 1.95, "r2scan_rvv10_gap_without_spin_orbit_coupling_eV": 1.38, "spin_orbit_coupling_included": false, "bare_ionisation_energy_eV": 6.24, "bare_electron_affinity_eV": 4.29}, "fit": "6 cells of BP(110) on 5 of SnSe(010), with [001] along [10-2], in 90.0 Å² and 248 atoms; the film is strained by +4.6% and −1.1% in the plane and −0.7% along its normal", "values": {"valence_offset_eV": -0.55, "conduction_offset_eV": 0.91, "work_of_separation_J_per_m2": 0.68, "shortest_distance_across_A": 2.06, "interface_dipole_eV": 1.25, "alignment": "straddling (type I), with the lower conduction edge in SnSe and the higher valence edge in SnSe"}, "standard_errors": {}, "definitions": {"valence_offset_eV": "The film's valence edge less the substrate's.", "conduction_offset_eV": "The film's conduction edge less the substrate's.", "work_of_separation_J_per_m2": "The energy to part the interface into two relaxed slabs, with the film still strained.", "shortest_distance_across_A": "The shortest distance between an atom of the substrate and one of the film.", "interface_dipole_eV": "How far joining raises the film's levels against the substrate's, from where a common vacuum level puts them."}, "search": ["the learned potential PET-MAD, with D3's dispersion, relaxed 32 placings, and has a work of separation of 0.67 J/m² for this one", "SnSe ends, before relaxing and in one cell of its face, in SnSe, SnSe at 2.8 Å", "BP ends, before relaxing and in one cell of its face, in BP, BP at 1.6 Å"], "other_endings": [], "bonding": "shortest distance across 2.06 Å (B–Se, the film's atom first); contacts within 1.17 times their covalent radii and 0.7 Å of both atoms' shortest: B–Se 2.2 per nm² at 2.06–2.10 Å, B–Sn 3.3 per nm² at 2.39–2.53 Å, P–Sn 4.4 per nm² at 2.65–2.79 Å", "structure": {"cell_A": [[-8.457, 4.255, 0.0], [-4.228, -8.51, 0.0], [0.0, 0.0, 60.48]], "symbols": "Sn Se Se Sn Sn Se Se Sn Sn Se Se Sn Sn Se Se Sn Sn Se Se Sn Sn Se Se Sn Sn Se Se Sn Sn Se Se Sn Sn Se Se Sn Sn Se Se Sn Sn Se Se Sn Sn Se Se Sn Sn Se Se Sn Sn Se Se Sn Sn Se Se Sn Sn Se Se Sn Sn Se Se Sn Sn Se Se Sn Sn Se Se Sn Sn Se Se Sn B P B P B P B P B P B P B P B P B P B P B P B P B P B P B P B P B P B P B P B P B P B P B P B P B P B P B P B P B P B P B P B P B P B P B P B P B P B P B P B P B P B P B P B P B P B P B P B P B P B P B P B P B P B P B P B P B P B P B P B P B P B P B P B P B P B P B P B P B P B P B P B P B P B P B P B P B P B P B P B P B P B P B P B P", "substrate_atoms": 80, "positions_from_the_learned_potential_A": [[-7.54, -4.42, 7.93], [-5.26, -2.2, 8.17], [-7.38, -4.33, 10.63], [-5.44, -2.32, 10.87], [-7.4, -2.13, 13.86], [-5.29, -4.26, 14.11], [-7.4, -2.13, 16.57], [-5.29, -4.26, 16.81], [-7.4, -4.26, 19.73], [-5.29, -2.13, 19.98], [-7.4, -4.26, 22.44], [-5.29, -2.13, 22.68], [-7.39, -2.64, 25.7], [-5.45, 1.04, 27.84], [-8.05, -1.66, 28.25], [-6.6, -2.5, 30.21], [-7.54, -0.17, 7.93], [-5.26, 2.06, 8.17], [-7.38, -0.08, 10.63], [-5.44, 1.94, 10.87], [-7.4, 2.13, 13.86], [-5.29, 0.0, 14.11], [-7.4, 2.13, 16.57], [-5.29, 0.0, 16.81], [-7.4, 0.0, 19.73], [-5.29, 2.13, 19.98], [-7.4, 0.0, 22.44], [-5.29, 2.13, 22.68], [-8.11, 1.81, 25.54], [-9.71, -4.09, 25.78], [-8.49, 2.37, 29.84], [-4.64, 1.4, 30.21], [-3.31, -4.42, 7.93], [-9.49, 2.06, 8.17], [-3.16, -4.33, 10.63], [-1.21, -2.32, 10.87], [-3.17, -2.13, 13.86], [-9.51, 0.0, 14.11], [-3.17, -2.13, 16.57], [-9.51, 0.0, 16.81], [-3.17, -4.26, 19.73], [-1.06, -2.13, 19.98], [-3.17, -4.26, 22.44], [-1.06, -2.13, 22.68], [-3.37, -2.33, 25.99], [-1.29, -0.39, 26.11], [-3.9, -2.53, 28.57], [-2.18, -3.61, 30.24], [-3.31, -0.17, 7.93], [-5.26, -6.45, 8.17], [-3.16, -0.08, 10.63], [-5.44, -6.57, 10.87], [-7.4, -6.38, 13.86], [-1.06, 0.0, 14.11], [-7.4, -6.38, 16.57], [-1.06, 0.0, 16.81], [-3.17, 0.0, 19.73], [-5.29, -6.38, 19.98], [-3.17, 0.0, 22.44], [-5.29, -6.38, 22.68], [-8.23, -6.48, 25.77], [-6.18, -4.93, 26.57], [-6.94, -5.23, 29.94], [-1.38, 0.39, 29.22], [-11.76, -4.42, 7.93], [-9.49, -2.2, 8.17], [-11.61, -4.33, 10.63], [-9.67, -2.32, 10.87], [-3.17, -6.38, 13.86], [-9.51, -4.26, 14.11], [-3.17, -6.38, 16.57], [-9.51, -4.26, 16.81], [-11.63, -4.26, 19.73], [-9.51, -2.13, 19.98], [-11.63, -4.26, 22.44], [-9.51, -2.13, 22.68], [-3.95, -6.51, 25.9], [-9.98, -0.01, 26.0], [-3.49, -6.49, 28.61], [-9.8, -3.86, 28.53], [-4.76, -8.16, 52.1], [-11.65, -2.92, 52.55], [-10.6, -3.45, 50.9], [-6.06, -7.51, 50.9], [-4.96, -8.07, 49.3], [-11.65, -2.93, 49.3], [-10.6, -3.46, 47.71], [-6.02, -7.54, 47.71], [-4.96, -8.07, 46.12], [-11.65, -2.93, 46.12], [-10.6, -3.46, 44.53], [-6.02, -7.54, 44.53], [-4.96, -8.07, 42.94], [-11.65, -2.93, 42.95], [-10.6, -3.46, 41.36], [-6.02, -7.54, 41.36], [-4.96, -8.07, 39.77], [-11.65, -2.93, 39.77], [-10.6, -3.46, 38.18], [-6.02, -7.54, 38.18], [-4.96, -8.07, 36.59], [-11.66, -2.92, 36.58], [-10.59, -3.47, 35.0], [-6.0, -7.54, 34.99], [-4.94, -8.1, 33.4], [-11.65, -2.92, 33.36], [-10.36, -3.58, 32.07], [-5.98, -7.53, 31.85], [-8.99, -6.03, 52.1], [-7.42, -5.05, 52.55], [-6.37, -5.58, 50.9], [-10.29, -5.38, 50.9], [-9.19, -5.94, 49.3], [-7.42, -5.05, 49.3], [-6.37, -5.59, 47.71], [-10.24, -5.41, 47.71], [-9.19, -5.94, 46.12], [-7.43, -5.05, 46.12], [-6.37, -5.59, 44.53], [-10.24, -5.41, 44.53], [-9.19, -5.94, 42.94], [-7.43, -5.05, 42.95], [-6.37, -5.59, 41.36], [-10.24, -5.41, 41.36], [-9.19, -5.94, 39.77], [-7.43, -5.05, 39.77], [-6.37, -5.59, 38.18], [-10.24, -5.41, 38.18], [-9.19, -5.94, 36.59], [-7.42, -5.05, 36.58], [-6.37, -5.59, 34.98], [-10.24, -5.41, 35.0], [-9.17, -5.96, 33.42], [-7.42, -5.04, 33.37], [-6.25, -5.6, 31.84], [-10.26, -5.48, 31.81], [-1.94, -2.49, 52.1], [-8.83, 2.76, 52.55], [-7.78, 2.22, 50.9], [-3.24, -1.83, 50.9], [-2.14, -2.4, 49.3], [-8.83, 2.75, 49.3], [-7.78, 2.21, 47.71], [-3.2, -1.86, 47.71], [-2.14, -2.4, 46.12], [-8.84, 2.75, 46.12], [-7.78, 2.21, 44.53], [-3.2, -1.86, 44.53], [-2.14, -2.4, 42.94], [-8.84, 2.75, 42.95], [-7.78, 2.21, 41.36], [-3.2, -1.86, 41.36], [-2.14, -2.4, 39.77], [-8.84, 2.75, 39.77], [-7.78, 2.21, 38.18], [-3.2, -1.86, 38.18], [-2.14, -2.39, 36.6], [-8.83, 2.75, 36.58], [-7.79, 2.21, 34.98], [-3.2, -1.85, 35.03], [-2.18, -2.37, 33.43], [-8.86, 2.74, 33.37], [-7.78, 2.16, 31.8], [-3.3, -1.83, 31.84], [-6.17, -0.36, 52.1], [-4.6, 0.63, 52.55], [-3.55, 0.09, 50.9], [-7.47, 0.29, 50.9], [-6.37, -0.27, 49.3], [-4.6, 0.62, 49.3], [-3.55, 0.09, 47.71], [-7.43, 0.27, 47.71], [-6.37, -0.27, 46.12], [-4.61, 0.62, 46.12], [-3.55, 0.09, 44.53], [-7.43, 0.27, 44.53], [-6.37, -0.27, 42.94], [-4.61, 0.62, 42.95], [-3.55, 0.09, 41.36], [-7.43, 0.27, 41.36], [-6.37, -0.27, 39.77], [-4.61, 0.62, 39.77], [-3.55, 0.09, 38.18], [-7.43, 0.27, 38.18], [-6.37, -0.27, 36.59], [-4.6, 0.63, 36.59], [-3.54, 0.09, 35.01], [-7.42, 0.27, 35.01], [-6.38, -0.27, 33.43], [-4.61, 0.61, 33.43], [-3.5, 0.13, 31.88], [-7.4, 0.22, 31.8], [-3.35, -5.32, 52.1], [-10.24, -0.08, 52.55], [-9.19, -0.62, 50.9], [-4.65, -4.67, 50.9], [-3.55, -5.23, 49.3], [-10.24, -0.09, 49.3], [-9.19, -0.62, 47.71], [-4.61, -4.7, 47.71], [-3.55, -5.23, 46.12], [-10.24, -0.09, 46.12], [-9.19, -0.62, 44.53], [-4.61, -4.7, 44.53], [-3.55, -5.23, 42.94], [-10.24, -0.09, 42.95], [-9.19, -0.62, 41.36], [-4.61, -4.7, 41.36], [-3.55, -5.23, 39.77], [-10.24, -0.09, 39.77], [-9.19, -0.62, 38.18], [-4.61, -4.7, 38.18], [-3.55, -5.24, 36.59], [-10.25, -0.09, 36.6], [-9.18, -0.61, 35.02], [-4.6, -4.71, 35.01], [-3.52, -5.22, 33.42], [-10.26, -0.05, 33.45], [-9.17, -0.59, 31.92], [-4.54, -4.64, 31.85], [-7.58, -3.2, 52.1], [-6.01, -2.21, 52.55], [-4.96, -2.75, 50.9], [-8.88, -2.54, 50.9], [-7.78, -3.11, 49.3], [-6.01, -2.22, 49.3], [-4.96, -2.75, 47.71], [-8.84, -2.57, 47.71], [-7.78, -3.1, 46.12], [-6.02, -2.22, 46.12], [-4.96, -2.75, 44.53], [-8.84, -2.57, 44.53], [-7.78, -3.1, 42.94], [-6.02, -2.22, 42.95], [-4.96, -2.75, 41.36], [-8.84, -2.57, 41.36], [-7.78, -3.1, 39.77], [-6.02, -2.22, 39.77], [-4.96, -2.75, 38.18], [-8.84, -2.57, 38.18], [-7.78, -3.11, 36.59], [-6.02, -2.22, 36.6], [-4.96, -2.76, 35.03], [-8.84, -2.57, 35.01], [-7.79, -3.09, 33.44], [-6.05, -2.2, 33.48], [-4.98, -2.77, 31.99], [-8.84, -2.5, 31.79]], "relaxed_positions_A": [[-7.54, -4.42, 7.93], [-5.26, -2.2, 8.17], [-7.38, -4.33, 10.63], [-5.44, -2.32, 10.87], [-7.4, -2.13, 13.86], [-5.29, -4.26, 14.11], [-7.4, -2.13, 16.57], [-5.29, -4.26, 16.81], [-7.4, -4.26, 19.73], [-5.29, -2.13, 19.98], [-7.4, -4.26, 22.44], [-5.29, -2.13, 22.68], [-7.31, -2.68, 25.7], [-5.55, 1.13, 27.8], [-7.99, -1.7, 28.22], [-6.53, -2.58, 30.16], [-7.54, -0.17, 7.93], [-5.26, 2.06, 8.17], [-7.38, -0.08, 10.63], [-5.44, 1.94, 10.87], [-7.4, 2.13, 13.86], [-5.29, 0.0, 14.11], [-7.4, 2.13, 16.57], [-5.29, 0.0, 16.81], [-7.4, 0.0, 19.73], [-5.29, 2.13, 19.98], [-7.4, 0.0, 22.44], [-5.29, 2.13, 22.68], [-7.93, 1.8, 25.51], [-9.65, -4.1, 25.72], [-8.5, 2.45, 29.86], [-4.76, 1.3, 30.23], [-3.31, -4.42, 7.93], [-9.49, 2.06, 8.17], [-3.16, -4.33, 10.63], [-1.21, -2.32, 10.87], [-3.17, -2.13, 13.86], [-9.51, 0.0, 14.11], [-3.17, -2.13, 16.57], [-9.51, 0.0, 16.81], [-3.17, -4.26, 19.73], [-1.06, -2.13, 19.98], [-3.17, -4.26, 22.44], [-1.06, -2.13, 22.68], [-3.19, -2.26, 25.94], [-1.06, -0.41, 26.14], [-3.83, -2.53, 28.48], [-2.14, -3.6, 30.2], [-3.31, -0.17, 7.93], [-5.26, -6.45, 8.17], [-3.16, -0.08, 10.63], [-5.44, -6.57, 10.87], [-7.4, -6.38, 13.86], [-1.06, 0.0, 14.11], [-7.4, -6.38, 16.57], [-1.06, 0.0, 16.81], [-3.17, 0.0, 19.73], [-5.29, -6.38, 19.98], [-3.17, 0.0, 22.44], [-5.29, -6.38, 22.68], [-8.23, -6.5, 25.73], [-6.16, -5.0, 26.53], [-7.01, -5.24, 29.95], [-1.41, 0.46, 29.2], [-11.76, -4.42, 7.93], [-9.49, -2.2, 8.17], [-11.61, -4.33, 10.63], [-9.67, -2.32, 10.87], [-3.17, -6.38, 13.86], [-9.51, -4.26, 14.11], [-3.17, -6.38, 16.57], [-9.51, -4.26, 16.81], [-11.63, -4.26, 19.73], [-9.51, -2.13, 19.98], [-11.63, -4.26, 22.44], [-9.51, -2.13, 22.68], [-3.82, -6.47, 25.9], [-9.85, 0.04, 25.98], [-3.44, -6.48, 28.6], [-9.75, -3.89, 28.49], [-4.76, -8.14, 52.11], [-11.65, -2.9, 52.56], [-10.6, -3.44, 50.91], [-6.06, -7.49, 50.9], [-4.96, -8.05, 49.31], [-11.65, -2.91, 49.31], [-10.6, -3.44, 47.72], [-6.02, -7.52, 47.72], [-4.96, -8.05, 46.13], [-11.65, -2.91, 46.13], [-10.6, -3.44, 44.54], [-6.02, -7.52, 44.54], [-4.96, -8.05, 42.95], [-11.65, -2.91, 42.95], [-10.6, -3.44, 41.36], [-6.02, -7.52, 41.36], [-4.96, -8.05, 39.77], [-11.65, -2.91, 39.77], [-10.6, -3.44, 38.18], [-6.02, -7.52, 38.18], [-4.96, -8.05, 36.59], [-11.66, -2.91, 36.58], [-10.59, -3.45, 34.99], [-6.01, -7.52, 34.98], [-4.94, -8.07, 33.39], [-11.65, -2.9, 33.36], [-10.35, -3.56, 32.05], [-5.98, -7.51, 31.82], [-8.99, -6.02, 52.11], [-7.42, -5.03, 52.56], [-6.37, -5.57, 50.91], [-10.29, -5.36, 50.9], [-9.19, -5.93, 49.31], [-7.42, -5.04, 49.31], [-6.37, -5.57, 47.72], [-10.24, -5.39, 47.72], [-9.19, -5.92, 46.13], [-7.43, -5.04, 46.13], [-6.37, -5.57, 44.54], [-10.24, -5.39, 44.54], [-9.19, -5.92, 42.95], [-7.43, -5.04, 42.95], [-6.37, -5.57, 41.36], [-10.24, -5.39, 41.36], [-9.19, -5.92, 39.77], [-7.43, -5.04, 39.77], [-6.37, -5.57, 38.18], [-10.24, -5.39, 38.18], [-9.19, -5.93, 36.59], [-7.42, -5.04, 36.58], [-6.37, -5.57, 34.98], [-10.25, -5.4, 34.99], [-9.16, -5.95, 33.43], [-7.42, -5.03, 33.37], [-6.26, -5.59, 31.84], [-10.26, -5.47, 31.81], [-1.94, -2.47, 52.11], [-8.83, 2.77, 52.56], [-7.78, 2.24, 50.91], [-3.24, -1.82, 50.9], [-2.14, -2.38, 49.31], [-8.83, 2.76, 49.31], [-7.78, 2.23, 47.72], [-3.2, -1.85, 47.72], [-2.14, -2.38, 46.13], [-8.84, 2.76, 46.13], [-7.78, 2.23, 44.54], [-3.2, -1.85, 44.54], [-2.14, -2.38, 42.95], [-8.84, 2.76, 42.95], [-7.78, 2.23, 41.36], [-3.2, -1.85, 41.36], [-2.14, -2.38, 39.77], [-8.84, 2.76, 39.77], [-7.78, 2.23, 38.18], [-3.2, -1.85, 38.18], [-2.14, -2.38, 36.6], [-8.84, 2.76, 36.58], [-7.79, 2.23, 34.98], [-3.2, -1.84, 35.02], [-2.18, -2.36, 33.43], [-8.86, 2.76, 33.37], [-7.79, 2.2, 31.82], [-3.29, -1.84, 31.82], [-6.17, -0.34, 52.11], [-4.6, 0.64, 52.56], [-3.55, 0.11, 50.91], [-7.47, 0.31, 50.9], [-6.37, -0.25, 49.31], [-4.6, 0.64, 49.31], [-3.55, 0.1, 47.72], [-7.43, 0.28, 47.72], [-6.37, -0.25, 46.13], [-4.61, 0.64, 46.13], [-3.55, 0.1, 44.54], [-7.43, 0.28, 44.54], [-6.37, -0.25, 42.95], [-4.61, 0.64, 42.95], [-3.55, 0.1, 41.36], [-7.43, 0.28, 41.36], [-6.37, -0.25, 39.77], [-4.61, 0.64, 39.77], [-3.55, 0.1, 38.18], [-7.43, 0.28, 38.18], [-6.37, -0.25, 36.59], [-4.61, 0.64, 36.59], [-3.54, 0.1, 35.01], [-7.43, 0.29, 35.0], [-6.38, -0.25, 33.42], [-4.61, 0.62, 33.43], [-3.5, 0.12, 31.87], [-7.38, 0.28, 31.77], [-3.35, -5.31, 52.11], [-10.24, -0.06, 52.56], [-9.19, -0.6, 50.91], [-4.65, -4.66, 50.9], [-3.55, -5.22, 49.31], [-10.24, -0.07, 49.31], [-9.19, -0.61, 47.72], [-4.61, -4.68, 47.72], [-3.55, -5.22, 46.13], [-10.24, -0.07, 46.13], [-9.19, -0.61, 44.54], [-4.61, -4.68, 44.54], [-3.55, -5.22, 42.95], [-10.24, -0.07, 42.95], [-9.19, -0.61, 41.36], [-4.61, -4.68, 41.36], [-3.55, -5.22, 39.77], [-10.24, -0.07, 39.77], [-9.19, -0.61, 38.18], [-4.61, -4.68, 38.18], [-3.55, -5.22, 36.59], [-10.25, -0.07, 36.59], [-9.18, -0.6, 35.0], [-4.6, -4.69, 34.99], [-3.53, -5.2, 33.4], [-10.25, -0.04, 33.42], [-9.16, -0.56, 31.89], [-4.53, -4.65, 31.8], [-7.58, -3.18, 52.11], [-6.01, -2.19, 52.56], [-4.96, -2.73, 50.91], [-8.88, -2.53, 50.9], [-7.78, -3.09, 49.31], [-6.01, -2.2, 49.31], [-4.96, -2.73, 47.72], [-8.84, -2.56, 47.72], [-7.78, -3.09, 46.13], [-6.02, -2.2, 46.13], [-4.96, -2.73, 44.54], [-8.84, -2.56, 44.54], [-7.78, -3.09, 42.95], [-6.02, -2.2, 42.95], [-4.96, -2.73, 41.36], [-8.84, -2.56, 41.36], [-7.78, -3.09, 39.77], [-6.02, -2.2, 39.77], [-4.96, -2.73, 38.18], [-8.84, -2.56, 38.18], [-7.78, -3.09, 36.59], [-6.02, -2.2, 36.6], [-4.96, -2.74, 35.02], [-8.85, -2.55, 35.0], [-7.79, -3.09, 33.43], [-6.05, -2.18, 33.45], [-4.98, -2.77, 31.98], [-8.82, -2.47, 31.75]], "largest_force_eV_per_A": 0.032}, "notes_on_the_results": {"warnings": ["The joined cell has rearranged, moving an atom of Sn in SnSe by 2.6 Å, and another search could end elsewhere.", "The crystals have begun to react or mix, and the values include that. These atoms have lost at least half of their shortest bonds to their own crystal, and are bonded to the other: 1 Se of SnSe (from Sn to B) and 2 Sn of SnSe (from Se to B)."]}, "run_times": ["structure search with the learned potential PET-MAD and D3 (248 atoms): 869 s on 16 vCPUs (AMD EPYC).", "r²SCAN+rVV10 potentials and edges of a bulk crystal in our DFT code, 2 runs (2 to 4 atoms): 6 s each on 16 vCPUs (AMD EPYC, Intel Xeon).", "HSE06 band edges of a bulk crystal in our DFT code, 2 runs (2 to 4 atoms): 7 to 9 s each on 16 vCPUs (AMD EPYC, Intel Xeon).", "r²SCAN+rVV10 relaxation of a slab in our DFT code, 3 runs (80 to 248 atoms): 93 to 1,092 s each on 16 vCPUs (Intel Xeon).", "r²SCAN+rVV10 single point of a slab in our DFT code, 3 runs (80 to 248 atoms): 48 to 381 s each on 16 vCPUs (Intel Xeon)."]}